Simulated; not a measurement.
{"material": "Pm-3m ScAl₃(100) on Pnma Mg₂SiO₄(101)", "family": "metals on semiconductors and insulators", "design": {"substrate": "Mg2SiO4", "film": "ScAl3", "fit": 1}, "method": "One abrupt interface between two stoichiometric slabs in vacuum, at 0 K, with the film strained to the substrate. Indices are on the axes of each space group's standard setting. Each crystal was relaxed beforehand in r²SCAN+rVV10 in VASP. The learned potential PET-MAD ranked its faces and endings, and with D3 chose the arrangement, and but for magnetic metals and some other magnets set the film's thinning and inner displacements and each slab's far face, which DFT holds as they are. r²SCAN+rVV10 in our DFT code (PAW, 480 eV, dipole correction) relaxed up to 6 Å on each side of the interface, and the same atoms of each slab alone, for up to three pairs of endings. The values are those of the pair with the highest work of separation less the cost of its two cuts, which is the potential's less what the bare slabs gain in DFT. Band edges are those of the unstrained bulk crystals in HSE06, plus any spin–orbit shift from r²SCAN in VASP, lined up by the atoms' potentials in each slab's middle, and followed to the interface along any field there.", "check_against_measurements": {"summary": "The barriers were compared with published measurements on 249 pairs, whatever face was measured and with a pair's two barriers related by its measured gap, and were 0.45 eV off for electrons and 0.53 for holes (root mean square), with the largest misses on wide gaps. Their differences between two substrates under one metal beat predicting none, though for electrons only narrowly without the gaps of over 5 eV, but those between two metals on one substrate didn't: they were 0.44 eV off against 0.38, though 70% of those measured at 0.2 eV or more had the right sign. The works were compared with those of 62 pairs, mostly from liquid drops on ceramics or glass and then raised by 28% (the median by which the solid metals' calculated surface energies exceed their liquids' measured surface tensions), and were 0.76 J/m² too high on average, most of all on nitrides, SiC and diamond, and their differences were worse than predicting none (1.04 against 0.54 J/m²). The dipole is unchecked. Where two metals' barriers were calculated to differ by 0.65 eV or more, the measured difference was typically a third of that, so a ranking of metals is the calculation's, and may not hold in real contacts. The 25 electron barriers that were calculated at 0.6 eV or less, with 1.5 eV or more for holes, were 0.5 eV too low on average. About a fifth of the library was added after this comparison: most of its magnets, ordered alloys and semimetals, every crystal of over 24 atoms, and those with Pr, Nd or a noble gas. Eleven electron barriers with those metals, seven of them Cr's, were then 0.77 eV off, or 0.43 without Cr on BN, which was 2.2 eV too low. Three more were stopped unfinished.", "properties": {"electron barrier": {"bar": "missed, with an error in a change of substrate of 0.63 eV, against a bar of 0.40 and 1.31 for predicting no change", "least_change_taken_as_resolved": "0.65 eV"}, "hole barrier": {"bar": "missed, with an error in a change of substrate of 0.80 eV, against a bar of 0.40 and 1.71 for predicting no change", "least_change_taken_as_resolved": "0.8 eV"}}, "failed": {"a barrier's change between two metals on one substrate": "an error of 0.44 eV, against a bar of 0.40 and 0.38 for predicting no change", "work of separation": "an error in a change of 1.04 J/m², against a bar of 0.45 and 0.54 for predicting no change"}}, "known_limit": "Against measurements of liquid metals on crystals with a gap, this method's works of separation did worse than predicting no change. They are those of ideal, clean faces, and can be many times the measured ones, above all on diamond, SiC and nitrides.", "warnings": ["Only those faces of Mg₂SiO₄ that have small cells were tried, so it may have one of lower energy.", "Nothing tests how far the two crystals would react in time, or whether this interface could be grown. Other faces, endings or oxygen contents can give very different values."], "caution": "Some of these results are doubtful; see the notes after them.", "substrate": {"formula": "Mg2SiO4", "space_group": "Pnma", "lattice_lengths_A": [10.116, 5.941, 4.739], "face": "(101)", "cells_in_the_ending": 1, "outer_planes_before_relaxing": "Mg₂, O₃ at 0.5 Å, Mg₂O at 1.1 Å, SiO₂ at 1.4 Å (the cut goes through a plane of Mg₄, and leaves it partly filled, with Mg₂)", "on_the_relaxed_bare_face": "each element's outermost atom lies at a depth of 0.0 Å for Mg, 0.1 Å for O and 0.9 Å for Si", "hse06_gap_eV": 6.78, "r2scan_rvv10_gap_without_spin_orbit_coupling_eV": 5.67, "spin_orbit_coupling_included": false, "bare_ionisation_energy_eV": 6.37, "bare_electron_affinity_eV": -0.41}, "film": {"formula": "ScAl3", "space_group": "Pm-3m", "lattice_lengths_A": [4.079, 4.079, 4.079], "face": "(100)", "cells_in_the_ending": 1, "outer_planes_before_relaxing": "ScAl, Al₂ at 2.0 Å", "on_the_relaxed_bare_face": "each element's outermost atom lies at a depth of 0.0 Å for Sc and 0.1 Å for Al", "note": "The lattice lengths are the unstrained crystal's, and the bare levels the strained film's.", "bare_work_function_eV": 3.81}, "fit": "4 cells of ScAl₃(100) on 1 of Mg₂SiO₄(101), with [011] along [010], in 66.4 Å² and 188 atoms; the film is strained by +3.0% and −3.2% in the plane and +0.1% along its normal", "values": {"electron_barrier_eV": 2.17, "hole_barrier_eV": 4.61, "work_of_separation_J_per_m2": 1.4, "shortest_distance_across_A": 2.13, "interface_dipole_eV": 2.04}, "standard_errors": {}, "definitions": {"electron_barrier_eV": "The substrate's conduction edge less the Fermi level.", "hole_barrier_eV": "The Fermi level less the substrate's valence edge.", "work_of_separation_J_per_m2": "The energy to part the interface into two relaxed slabs, with the film still strained.", "shortest_distance_across_A": "The shortest distance between an atom of the substrate and one of the film.", "interface_dipole_eV": "How far joining raises the film's levels against the substrate's, from where a common vacuum level puts them."}, "search": ["the learned potential PET-MAD, with D3's dispersion, relaxed 32 placings of 2 pairs of endings, and has a work of separation of 1.38 J/m² for this one", "Mg₂SiO₄ ends, before relaxing and in one cell of its face, in Mg₂, O₃ at 0.5 Å, Mg₂O at 1.1 Å, SiO₂ at 1.4 Å (the cut goes through a plane of Mg₄, and leaves it partly filled, with Mg₂)", "ScAl₃ ends, before relaxing and in one cell of its face, in ScAl, Al₂ at 2.0 Å"], "other_endings": ["in the same DFT with ScAl₃ ending in Al₂, ScAl at 2.0 Å, which ranks 0.12 J/m² behind: electron barrier 2.61 eV, hole barrier 4.17 eV, dipole +2.26 eV and work of separation 1.32 J/m², with a bare work function of 4.46 eV for ScAl₃ and Al–O nearest across (its joined cell's furthest atom, of Mg, moved 0.58 Å)"], "bonding": "shortest distance across 2.13 Å (Sc–O, the film's atom first); contacts within 1.17 times their covalent radii and 0.7 Å of both atoms' shortest: Sc–O 6.0 per nm² at 2.13–2.21 Å, Al–Mg 3.0 per nm² at 2.58–2.63 Å, Sc–Mg 1.5 per nm² at 3.27 Å", "structure": {"cell_A": [[5.941, 0.0, 0.0], [0.0, 11.171, 0.0], [0.0, 0.0, 48.0]], "symbols": "Mg Mg O O O O Mg Mg O O Si O O Si Si O O Si O O Mg Mg O O O O Mg Mg Mg Mg O O O O Mg Mg O O Si O O Si Si O O Si O O Mg Mg O O O O Mg Mg Mg Mg O O O O Mg Mg O O Si O O Si Si O O Si O O Mg Mg O O O O Mg Mg Mg Mg O O O O Mg Mg O O Si O O Si Si O O Si O O Mg Mg O O O O Mg Mg Mg Mg O O O O Mg Mg O O Si O O Si Si O O Si O O Mg Mg O O O O Mg Mg Al Al Sc Al Al Al Sc Al Al Al Sc Al Al Al Sc Al Al Al Sc Al Al Al Sc Al Al Al Sc Al Al Al Sc Al Al Al Sc Al Al Al Sc Al Al Al Sc Al Al Al Sc Al", "substrate_atoms": 140, "positions_from_the_learned_potential_A": [[3.25, 6.97, 7.42], [2.53, 1.66, 7.44], [0.02, 3.23, 7.57], [3.18, 3.46, 7.5], [4.55, 8.26, 7.61], [1.62, 7.9, 8.02], [1.47, 4.22, 8.4], [1.49, 9.77, 8.61], [1.43, 0.59, 8.53], [4.22, 1.32, 8.39], [4.57, 2.93, 8.31], [0.21, 5.77, 8.99], [2.75, 5.82, 8.9], [4.5, 8.8, 9.11], [1.42, 6.79, 9.23], [5.77, 9.73, 9.56], [3.22, 9.75, 9.5], [1.44, 1.35, 9.97], [1.53, 3.0, 9.94], [4.5, 3.53, 9.87], [4.48, 5.64, 10.11], [4.41, 0.2, 10.11], [4.45, 7.68, 10.34], [1.48, 7.47, 10.7], [0.12, 1.09, 10.89], [2.73, 1.02, 10.92], [2.99, 8.73, 11.36], [3.01, 3.1, 11.32], [5.94, 3.15, 11.32], [5.92, 8.72, 11.38], [5.76, 5.19, 11.85], [3.17, 5.18, 11.82], [4.45, 10.01, 11.98], [1.48, 9.77, 12.33], [1.49, 6.16, 12.48], [1.49, 0.61, 12.58], [1.49, 2.76, 12.74], [4.46, 3.19, 12.78], [4.46, 4.85, 12.78], [0.19, 7.77, 13.24], [2.78, 7.77, 13.24], [4.46, 10.73, 13.41], [1.49, 8.71, 13.59], [5.75, 0.5, 13.76], [3.16, 0.5, 13.76], [1.49, 3.42, 14.22], [1.49, 5.08, 14.22], [4.46, 5.51, 14.26], [4.46, 7.65, 14.42], [4.46, 2.1, 14.5], [4.46, 9.67, 14.69], [1.49, 9.42, 15.04], [0.19, 3.09, 15.16], [2.78, 3.09, 15.16], [2.97, 10.72, 15.65], [2.97, 5.14, 15.65], [0.0, 5.14, 15.65], [0.0, 10.72, 15.65], [5.75, 7.19, 16.13], [3.16, 7.19, 16.13], [4.46, 0.86, 16.25], [1.49, 0.61, 16.6], [1.49, 8.18, 16.8], [1.49, 2.62, 16.87], [1.49, 4.77, 17.04], [4.46, 5.2, 17.07], [4.46, 6.86, 17.07], [0.19, 9.78, 17.53], [2.78, 9.78, 17.53], [4.46, 1.57, 17.7], [1.49, 10.72, 17.88], [5.75, 2.51, 18.05], [3.16, 2.51, 18.05], [1.49, 5.43, 18.51], [1.49, 7.09, 18.51], [4.46, 7.52, 18.55], [4.46, 9.66, 18.71], [4.46, 4.11, 18.79], [4.46, 0.51, 18.98], [1.49, 0.26, 19.33], [0.19, 5.1, 19.46], [2.78, 5.1, 19.46], [2.97, 1.56, 19.94], [2.97, 7.15, 19.94], [0.0, 7.15, 19.94], [0.0, 1.56, 19.94], [5.75, 9.2, 20.42], [3.16, 9.2, 20.42], [4.46, 2.87, 20.54], [1.49, 2.62, 20.9], [1.49, 10.19, 21.09], [1.49, 4.63, 21.16], [1.49, 6.78, 21.33], [4.46, 7.21, 21.36], [4.46, 8.87, 21.37], [0.19, 0.62, 21.82], [2.78, 0.62, 21.82], [4.46, 3.58, 21.99], [1.49, 1.56, 22.17], [5.75, 4.52, 22.34], [3.16, 4.52, 22.34], [1.49, 7.44, 22.8], [1.49, 9.1, 22.8], [4.47, 9.51, 22.84], [4.46, 0.49, 22.98], [4.46, 6.13, 23.08], [4.45, 2.52, 23.27], [1.47, 2.27, 23.63], [0.2, 7.11, 23.76], [2.78, 7.1, 23.74], [2.95, 3.57, 24.2], [3.0, 9.13, 24.23], [0.04, 9.18, 24.25], [5.92, 3.58, 24.24], [5.74, 0.06, 24.65], [3.16, 0.02, 24.67], [4.41, 4.86, 24.87], [1.48, 4.6, 25.23], [1.5, 0.96, 25.32], [1.47, 6.66, 25.47], [1.56, 8.74, 25.67], [4.5, 9.25, 25.66], [4.46, 10.91, 25.62], [0.17, 2.61, 26.16], [2.76, 2.56, 26.08], [4.32, 5.6, 26.31], [1.5, 3.51, 26.46], [5.69, 6.48, 26.64], [3.13, 6.62, 26.62], [1.63, 9.43, 27.16], [1.43, 11.03, 26.97], [4.46, 0.46, 27.06], [4.39, 2.46, 27.22], [4.47, 8.14, 27.32], [4.35, 4.49, 27.57], [1.55, 4.14, 27.94], [0.32, 8.92, 28.05], [2.96, 9.24, 28.1], [5.94, 0.04, 28.22], [0.1, 5.43, 28.28], [2.11, 0.99, 40.58], [2.11, 3.78, 40.58], [0.63, 2.38, 38.47], [3.6, 2.38, 38.54], [2.12, 0.99, 36.45], [2.11, 3.78, 36.45], [0.65, 2.4, 34.39], [3.61, 2.37, 34.43], [2.21, 1.0, 32.31], [2.23, 3.79, 32.27], [0.69, 2.46, 30.31], [3.69, 2.24, 30.32], [2.11, 6.57, 40.58], [2.11, 9.37, 40.58], [0.63, 7.97, 38.47], [3.6, 7.97, 38.54], [2.12, 6.57, 36.45], [2.11, 9.36, 36.45], [0.65, 8.0, 34.43], [3.6, 7.96, 34.45], [2.22, 6.57, 32.33], [2.16, 9.29, 32.29], [0.64, 8.09, 30.08], [3.72, 7.56, 30.35], [5.08, 3.78, 40.58], [5.08, 6.57, 40.58], [3.6, 5.17, 38.47], [0.63, 5.17, 38.54], [5.09, 3.78, 36.45], [5.08, 6.57, 36.45], [3.58, 5.15, 34.46], [0.63, 5.19, 34.36], [4.95, 3.77, 32.31], [5.04, 6.61, 32.45], [3.04, 4.83, 29.34], [0.52, 5.27, 30.81], [5.08, 9.37, 40.58], [5.08, 0.99, 40.58], [3.6, 10.76, 38.47], [0.63, 10.76, 38.54], [5.09, 9.36, 36.45], [5.08, 0.99, 36.45], [3.58, 10.74, 34.41], [0.62, 10.77, 34.34], [4.97, 9.3, 32.26], [4.99, 1.02, 32.35], [3.34, 10.46, 29.9], [0.56, 10.83, 30.74]], "relaxed_positions_A": [[3.25, 6.97, 7.42], [2.53, 1.66, 7.44], [0.02, 3.23, 7.57], [3.18, 3.46, 7.5], [4.55, 8.26, 7.61], [1.62, 7.9, 8.02], [1.47, 4.22, 8.4], [1.49, 9.77, 8.61], [1.43, 0.59, 8.53], [4.22, 1.32, 8.39], [4.57, 2.93, 8.31], [0.21, 5.77, 8.99], [2.75, 5.82, 8.9], [4.5, 8.8, 9.11], [1.42, 6.79, 9.23], [5.77, 9.73, 9.56], [3.22, 9.75, 9.5], [1.44, 1.35, 9.97], [1.53, 3.0, 9.94], [4.5, 3.53, 9.87], [4.48, 5.64, 10.11], [4.41, 0.2, 10.11], [4.45, 7.68, 10.34], [1.48, 7.47, 10.7], [0.12, 1.09, 10.89], [2.73, 1.02, 10.92], [2.99, 8.73, 11.36], [3.01, 3.1, 11.32], [5.94, 3.15, 11.32], [5.92, 8.72, 11.38], [5.76, 5.19, 11.85], [3.17, 5.18, 11.82], [4.45, 10.01, 11.98], [1.48, 9.77, 12.33], [1.49, 6.16, 12.48], [1.49, 0.61, 12.58], [1.49, 2.76, 12.74], [4.46, 3.19, 12.78], [4.46, 4.85, 12.78], [0.19, 7.77, 13.24], [2.78, 7.77, 13.24], [4.46, 10.73, 13.41], [1.49, 8.71, 13.59], [5.75, 0.5, 13.76], [3.16, 0.5, 13.76], [1.49, 3.42, 14.22], [1.49, 5.08, 14.22], [4.46, 5.51, 14.26], [4.46, 7.65, 14.42], [4.46, 2.1, 14.5], [4.46, 9.67, 14.69], [1.49, 9.42, 15.04], [0.19, 3.09, 15.16], [2.78, 3.09, 15.16], [2.97, 10.72, 15.65], [2.97, 5.14, 15.65], [0.0, 5.14, 15.65], [0.0, 10.72, 15.65], [5.75, 7.19, 16.13], [3.16, 7.19, 16.13], [4.46, 0.86, 16.25], [1.49, 0.61, 16.6], [1.49, 8.18, 16.8], [1.49, 2.62, 16.87], [1.49, 4.77, 17.04], [4.46, 5.2, 17.07], [4.46, 6.86, 17.07], [0.19, 9.78, 17.53], [2.78, 9.78, 17.53], [4.46, 1.57, 17.7], [1.49, 10.72, 17.88], [5.75, 2.51, 18.05], [3.16, 2.51, 18.05], [1.49, 5.43, 18.51], [1.49, 7.09, 18.51], [4.46, 7.52, 18.55], [4.46, 9.66, 18.71], [4.46, 4.11, 18.79], [4.46, 0.51, 18.98], [1.49, 0.26, 19.33], [0.19, 5.1, 19.46], [2.78, 5.1, 19.46], [2.97, 1.56, 19.94], [2.97, 7.15, 19.94], [0.0, 7.15, 19.94], [0.0, 1.56, 19.94], [5.75, 9.2, 20.42], [3.16, 9.2, 20.42], [4.46, 2.87, 20.54], [1.49, 2.62, 20.9], [1.49, 10.19, 21.09], [1.49, 4.63, 21.16], [1.49, 6.78, 21.33], [4.46, 7.21, 21.36], [4.46, 8.87, 21.37], [0.19, 0.62, 21.82], [2.78, 0.62, 21.82], [4.46, 3.58, 21.99], [1.49, 1.56, 22.17], [5.75, 4.52, 22.34], [3.16, 4.52, 22.34], [1.49, 7.44, 22.8], [1.49, 9.1, 22.8], [4.47, 9.52, 22.84], [4.46, 0.49, 22.99], [4.46, 6.13, 23.09], [4.45, 2.52, 23.27], [1.47, 2.27, 23.62], [0.2, 7.11, 23.77], [2.78, 7.1, 23.74], [2.95, 3.58, 24.2], [3.0, 9.13, 24.24], [0.05, 9.19, 24.26], [5.92, 3.58, 24.24], [5.74, 0.07, 24.64], [3.16, 0.02, 24.67], [4.41, 4.86, 24.88], [1.48, 4.62, 25.21], [1.49, 0.97, 25.34], [1.48, 6.67, 25.47], [1.57, 8.76, 25.7], [4.52, 9.26, 25.66], [4.46, 10.92, 25.62], [0.18, 2.63, 26.18], [2.78, 2.58, 26.06], [4.34, 5.61, 26.33], [1.52, 3.53, 26.45], [5.71, 6.48, 26.66], [3.15, 6.64, 26.6], [1.63, 9.45, 27.18], [1.38, 11.04, 26.98], [4.47, 0.48, 27.05], [4.38, 2.47, 27.21], [4.47, 8.16, 27.31], [4.37, 4.51, 27.6], [1.6, 4.19, 27.91], [0.35, 8.9, 28.1], [2.99, 9.32, 28.09], [5.91, 0.04, 28.24], [0.13, 5.42, 28.29], [2.1, 0.97, 40.67], [2.1, 3.76, 40.67], [0.61, 2.36, 38.56], [3.59, 2.36, 38.63], [2.1, 0.96, 36.54], [2.1, 3.76, 36.54], [0.63, 2.37, 34.47], [3.6, 2.35, 34.52], [2.17, 0.97, 32.4], [2.21, 3.76, 32.36], [0.67, 2.4, 30.4], [3.66, 2.23, 30.38], [2.1, 6.55, 40.67], [2.1, 9.34, 40.67], [0.61, 7.94, 38.56], [3.59, 7.94, 38.63], [2.1, 6.55, 36.54], [2.1, 9.34, 36.54], [0.63, 7.96, 34.5], [3.59, 7.93, 34.52], [2.18, 6.53, 32.42], [2.13, 9.26, 32.34], [0.6, 8.05, 30.12], [3.65, 7.6, 30.44], [5.07, 3.76, 40.67], [5.07, 6.55, 40.67], [3.59, 5.15, 38.56], [0.62, 5.15, 38.63], [5.07, 3.76, 36.54], [5.07, 6.55, 36.54], [3.58, 5.13, 34.54], [0.62, 5.16, 34.49], [4.96, 3.75, 32.4], [5.01, 6.56, 32.49], [3.04, 4.83, 29.34], [0.52, 5.23, 30.83], [5.07, 9.34, 40.67], [5.07, 0.96, 40.67], [3.59, 10.74, 38.56], [0.62, 10.74, 38.63], [5.07, 9.34, 36.54], [5.07, 0.96, 36.54], [3.57, 10.72, 34.47], [0.61, 10.75, 34.45], [4.96, 9.28, 32.34], [5.0, 0.98, 32.43], [3.32, 10.45, 29.93], [0.54, 10.8, 30.78]], "largest_force_eV_per_A": 0.028}, "notes_on_the_results": {"warnings": ["Mg₂SiO₄'s bare levels, and so the dipole, are those of its partly filled plane, and may be far from a real surface's. So may the line-up, where the crystals hardly bond.", "The joined cell has rearranged, moving an atom of Sc in ScAl₃ by 1.2 Å, and another search could end elsewhere.", "The crystals have begun to react or mix, and the values include that. These atoms have lost at least half of their shortest bonds to their own crystal, and are bonded to the other: 1 Sc of ScAl₃ (from Al to O)."]}, "run_times": ["structure search with the learned potential PET-MAD and D3 (188 atoms): 392 s on 16 vCPUs (Intel Xeon).", "r²SCAN+rVV10 potentials and edges of a bulk crystal in our DFT code (28 atoms): 7 s on 16 vCPUs (Intel Xeon).", "HSE06 band edges of a bulk crystal in our DFT code (28 atoms): 14 s on 16 vCPUs (Intel Xeon).", "r²SCAN+rVV10 relaxation of a slab in our DFT code, 5 runs (48 to 188 atoms): 39 to 479 s each on 16 vCPUs (AMD EPYC, Intel Xeon).", "r²SCAN+rVV10 single point of a slab in our DFT code, 5 runs (48 to 188 atoms): 18 to 566 s each on 16 vCPUs (AMD EPYC, Intel Xeon)."]}